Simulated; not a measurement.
{"material": "P6₃/mmc PtSn(10-11) on I4/mcm SrS₂(001)", "family": "metals on semiconductors and insulators", "design": {"substrate": "SrS2", "film": "PtSn", "fit": 1}, "method": "One abrupt interface between two stoichiometric slabs in vacuum, at 0 K, with the film strained to the substrate. Indices are on the axes of each space group's standard setting. Each crystal was relaxed beforehand in r²SCAN+rVV10 in VASP. The learned potential PET-MAD ranked its faces and endings, and with D3 chose the arrangement, and but for magnetic metals and some other magnets set the film's thinning and inner displacements and each slab's far face, which DFT holds as they are. r²SCAN+rVV10 in our DFT code (PAW, 480 eV, dipole correction) relaxed up to 6 Å on each side of the interface, and the same atoms of each slab alone, for up to three pairs of endings. The values are those of the pair with the highest work of separation less the cost of its two cuts, which is the potential's less what the bare slabs gain in DFT. Band edges are those of the unstrained bulk crystals in HSE06, plus any spin–orbit shift from r²SCAN in VASP, lined up by the atoms' potentials in each slab's middle, and followed to the interface along any field there.", "check_against_measurements": {"summary": "The barriers were compared with published measurements on 249 pairs, whatever face was measured and with a pair's two barriers related by its measured gap, and were 0.45 eV off for electrons and 0.53 for holes (root mean square), with the largest misses on wide gaps. Their differences between two substrates under one metal beat predicting none, though for electrons only narrowly without the gaps of over 5 eV, but those between two metals on one substrate didn't: they were 0.44 eV off against 0.38, though 70% of those measured at 0.2 eV or more had the right sign. The works were compared with those of 62 pairs, mostly from liquid drops on ceramics or glass and then raised by 28% (the median by which the solid metals' calculated surface energies exceed their liquids' measured surface tensions), and were 0.76 J/m² too high on average, most of all on nitrides, SiC and diamond, and their differences were worse than predicting none (1.04 against 0.54 J/m²). The dipole is unchecked. Where two metals' barriers were calculated to differ by 0.65 eV or more, the measured difference was typically a third of that, so a ranking of metals is the calculation's, and may not hold in real contacts. The 25 electron barriers that were calculated at 0.6 eV or less, with 1.5 eV or more for holes, were 0.5 eV too low on average. About a fifth of the library was added after this comparison: most of its magnets, ordered alloys and semimetals, every crystal of over 24 atoms, and those with Pr, Nd or a noble gas. Eleven electron barriers with those metals, seven of them Cr's, were then 0.77 eV off, or 0.43 without Cr on BN, which was 2.2 eV too low. Three more were stopped unfinished.", "properties": {"electron barrier": {"bar": "missed, with an error in a change of substrate of 0.63 eV, against a bar of 0.40 and 1.31 for predicting no change", "least_change_taken_as_resolved": "0.65 eV"}, "hole barrier": {"bar": "missed, with an error in a change of substrate of 0.80 eV, against a bar of 0.40 and 1.71 for predicting no change", "least_change_taken_as_resolved": "0.8 eV"}}, "failed": {"a barrier's change between two metals on one substrate": "an error of 0.44 eV, against a bar of 0.40 and 0.38 for predicting no change", "work of separation": "an error in a change of 1.04 J/m², against a bar of 0.45 and 0.54 for predicting no change"}}, "known_limit": "Against measurements of liquid metals on crystals with a gap, this method's works of separation did worse than predicting no change. They are those of ideal, clean faces, and can be many times the measured ones, above all on diamond, SiC and nitrides. Our DFT code often warns that a k-mesh, which is shifted off Γ, lacks the crystal's symmetry. For 107 bulk crystals with that warning, the HSE06 gaps were within 0.1 eV of VASP's. Its effect on the slabs is untested.", "warnings": ["Nothing tests how far the two crystals would react in time, or whether this interface could be grown. Other faces, endings or oxygen contents can give very different values."], "caution": "Some of these results are doubtful; see the notes after them.", "substrate": {"formula": "SrS2", "space_group": "I4/mcm", "lattice_lengths_A": [6.103, 6.103, 7.635], "face": "(001)", "cells_in_the_ending": 1, "outer_planes_before_relaxing": "S₂, Sr₂ at 1.9 Å (the cut goes through a plane of S₄, and leaves it partly filled, with S₂)", "on_the_relaxed_bare_face": "each element's outermost atom lies at a depth of 0.0 Å for S and 1.6 Å for Sr", "hse06_gap_eV": 2.38, "r2scan_rvv10_gap_without_spin_orbit_coupling_eV": 1.68, "spin_orbit_coupling_included": true, "bare_ionisation_energy_eV": 6.42, "bare_electron_affinity_eV": 4.04}, "film": {"formula": "PtSn", "space_group": "P6_3/mmc", "lattice_lengths_A": [4.128, 4.128, 5.466], "face": "(10-11)", "cells_in_the_ending": 1, "outer_planes_before_relaxing": "Pt, PtSn at 1.4 Å, Sn at 1.7 Å, Pt at 3.0 Å", "on_the_relaxed_bare_face": "each element's outermost atom lies at a depth of 0.0 Å for Pt and 0.9 Å for Sn", "note": "The lattice lengths are the unstrained crystal's, and the bare levels the strained film's.", "bare_work_function_eV": 4.9}, "fit": "4 cells of PtSn(10-11) on 3 of SrS₂(001), with [1-210] along [1-10], in 111.7 Å² and 154 atoms; the film is strained by +4.5% and −0.9% in the plane and −1.6% along its normal", "values": {"electron_barrier_eV": 1.96, "hole_barrier_eV": 0.42, "work_of_separation_J_per_m2": 1.79, "shortest_distance_across_A": 2.38, "interface_dipole_eV": -1.1}, "standard_errors": {}, "definitions": {"electron_barrier_eV": "The substrate's conduction edge less the Fermi level.", "hole_barrier_eV": "The Fermi level less the substrate's valence edge.", "work_of_separation_J_per_m2": "The energy to part the interface into two relaxed slabs, with the film still strained.", "shortest_distance_across_A": "The shortest distance between an atom of the substrate and one of the film.", "interface_dipole_eV": "How far joining raises the film's levels against the substrate's, from where a common vacuum level puts them."}, "search": ["the learned potential PET-MAD, with D3's dispersion, relaxed 32 placings of 2 pairs of endings, and has a work of separation of 1.79 J/m² for this one", "SrS₂ ends, before relaxing and in one cell of its face, in S₂, Sr₂ at 1.9 Å (the cut goes through a plane of S₄, and leaves it partly filled, with S₂)", "PtSn ends, before relaxing and in one cell of its face, in Pt, PtSn at 1.4 Å, Sn at 1.7 Å, Pt at 3.0 Å"], "other_endings": ["in the same DFT with PtSn ending in PtSn, Sn at 0.5 Å, Pt at 1.7 Å, PtSn at 3.1 Å, which ranks 0.31 J/m² behind: electron barrier 2.05 eV, hole barrier 0.33 eV, dipole −1.60 eV and work of separation 1.48 J/m², with a bare work function of 4.49 eV for PtSn and Pt–S nearest across (its joined cell's furthest atom, of S, moved 3.23 Å; less sure, for a field in a slab, a rearranged joined cell and the start of a reaction or of mixing)"], "bonding": "shortest distance across 2.38 Å (Pt–S, the film's atom first); contacts within 1.17 times their covalent radii and 0.7 Å of both atoms' shortest: Pt–S 7.2 per nm² at 2.38–2.68 Å, Sn–S 1.8 per nm² at 2.65–2.67 Å, Pt–Sr 1.8 per nm² at 3.81–3.82 Å, Sn–Sr 0.9 per nm² at 3.85 Å", "structure": {"cell_A": [[6.103, 6.103, 0.0], [-12.206, 6.103, 0.0], [0.0, 0.0, 43.2]], "symbols": "S S Sr Sr S S S S Sr Sr S S S S Sr Sr S S S S Sr Sr S S S S Sr Sr S S S S Sr Sr S S S S Sr Sr S S S S Sr Sr S S S S Sr Sr S S S S Sr Sr S S S S Sr Sr S S S S Sr Sr S S S S Sr Sr S S S S Sr Sr S S S S Sr Sr S S Sn Pt Sn Pt Sn Pt Sn Pt Sn Pt Sn Pt Sn Pt Sn Pt Sn Pt Sn Pt Sn Pt Sn Pt Sn Pt Sn Pt Sn Pt Sn Pt Sn Pt Sn Pt Sn Pt Sn Pt Sn Pt Sn Pt Sn Pt Sn Pt Sn Pt Sn Pt Sn Pt Sn Pt Sn Pt Sn Pt Sn Pt Sn Pt", "substrate_atoms": 90, "positions_from_the_learned_potential_A": [[-3.79, 6.85, 6.7], [-8.42, 5.36, 6.7], [-6.1, 12.2, 8.32], [-3.05, 9.16, 8.33], [-6.85, 3.8, 10.18], [-5.36, 8.41, 10.17], [-9.9, 5.36, 10.28], [-2.3, 6.85, 10.28], [-3.05, 9.15, 12.15], [-6.1, 6.1, 12.15], [-3.79, 6.85, 14.06], [-8.41, 5.36, 14.06], [-0.74, 8.41, 14.06], [-5.36, 9.9, 14.06], [-6.1, 6.1, 15.96], [-3.05, 9.15, 15.96], [-6.85, 3.79, 17.87], [-5.36, 8.41, 17.87], [-9.9, 5.36, 17.87], [-2.31, 6.85, 17.87], [-3.05, 9.15, 19.78], [-6.1, 6.1, 19.78], [-3.78, 6.81, 21.56], [-8.4, 5.37, 21.8], [-0.68, 8.38, 21.61], [-5.37, 9.9, 21.71], [-5.94, 6.04, 23.57], [-2.91, 8.94, 23.5], [-5.86, 9.53, 25.2], [-3.14, 6.21, 24.91], [-9.89, 6.85, 6.7], [3.79, 5.36, 6.7], [0.0, 6.1, 8.32], [-9.15, 9.16, 8.33], [-6.85, 9.9, 10.18], [0.74, 2.31, 10.17], [2.3, 5.36, 10.28], [-8.41, 6.85, 10.28], [3.05, 3.05, 12.15], [0.0, 0.0, 12.15], [-9.9, 6.85, 14.06], [3.79, 5.36, 14.06], [-6.85, 8.41, 14.06], [0.74, 3.79, 14.06], [0.0, 0.0, 15.96], [3.05, 3.05, 15.96], [-6.85, 9.9, 17.87], [0.74, 2.31, 17.87], [2.31, 5.36, 17.87], [-8.41, 6.85, 17.87], [3.05, 3.05, 19.78], [0.0, 0.0, 19.78], [-9.89, 6.87, 21.82], [3.78, 5.37, 21.63], [-6.87, 8.41, 21.78], [0.73, 3.83, 21.66], [-0.16, 0.15, 23.62], [2.94, 3.23, 23.68], [0.04, 3.02, 24.91], [-4.23, 10.89, 25.11], [2.32, 6.85, 6.7], [-2.32, 5.36, 6.7], [-6.1, 6.1, 8.32], [-3.05, 3.05, 8.33], [-0.74, 3.8, 10.18], [0.74, 8.41, 10.17], [-3.8, 5.36, 10.28], [3.8, 6.85, 10.28], [-3.05, 3.05, 12.15], [0.0, 6.1, 12.15], [2.31, 6.85, 14.06], [-2.31, 5.36, 14.06], [-0.74, 2.31, 14.06], [-5.36, 3.79, 14.06], [0.0, 6.1, 15.96], [-3.05, 3.05, 15.96], [-0.74, 3.79, 17.87], [0.74, 8.41, 17.87], [-3.79, 5.36, 17.87], [3.79, 6.85, 17.87], [-3.05, 3.05, 19.78], [0.0, 6.1, 19.78], [2.29, 6.86, 21.71], [-2.27, 5.34, 21.67], [-0.78, 2.35, 21.64], [-5.31, 3.79, 21.65], [-0.0, 6.11, 23.83], [-3.06, 3.06, 23.84], [-6.23, 3.19, 24.89], [3.08, 6.11, 24.88], [1.02, 8.16, 36.5], [0.71, 5.41, 36.31], [3.35, 5.83, 36.21], [-1.04, 7.17, 35.02], [0.71, 5.42, 33.66], [3.48, 5.7, 33.45], [0.13, 9.05, 33.3], [1.84, 7.35, 32.02], [3.57, 5.63, 30.73], [0.2, 8.98, 30.56], [-0.09, 6.23, 30.4], [1.64, 4.49, 29.11], [0.28, 8.91, 27.79], [0.01, 6.14, 27.69], [2.71, 6.47, 27.53], [-1.61, 7.76, 26.25], [-2.03, 5.11, 36.5], [-2.34, 2.36, 36.31], [0.3, 2.78, 36.21], [-4.09, 4.12, 35.02], [-2.34, 2.37, 33.66], [0.43, 2.65, 33.45], [-2.92, 6.0, 33.3], [-1.21, 4.29, 32.02], [0.51, 2.58, 30.74], [-2.85, 5.93, 30.56], [-3.15, 3.18, 30.4], [-1.41, 1.47, 29.12], [-2.78, 5.85, 27.78], [-3.07, 3.08, 27.68], [-0.39, 3.48, 27.51], [-4.71, 4.71, 26.24], [-5.08, 11.21, 36.5], [-5.39, 8.46, 36.31], [-2.75, 8.88, 36.21], [-7.14, 10.22, 35.02], [-5.39, 8.47, 33.66], [-2.62, 8.75, 33.45], [-5.97, 12.11, 33.3], [-4.26, 10.4, 32.02], [-2.55, 8.67, 30.73], [-5.89, 12.04, 30.6], [-6.22, 9.3, 30.31], [-4.5, 7.54, 29.1], [-5.77, 11.98, 27.88], [-6.06, 9.2, 27.6], [-3.25, 9.46, 27.47], [4.42, 4.81, 26.32], [-8.13, 8.16, 36.5], [-8.44, 5.41, 36.31], [-5.8, 5.83, 36.21], [-10.2, 7.17, 35.02], [-8.44, 5.42, 33.66], [-5.67, 5.7, 33.45], [-9.02, 9.05, 33.3], [-7.31, 7.35, 32.02], [-5.59, 5.63, 30.73], [-8.95, 8.98, 30.58], [-9.25, 6.24, 30.37], [-7.53, 4.53, 29.12], [-8.82, 8.91, 27.83], [-9.15, 6.21, 27.67], [-6.4, 6.41, 27.41], [1.39, 1.77, 26.39]], "relaxed_positions_A": [[-3.79, 6.85, 6.7], [-8.42, 5.36, 6.7], [-6.1, 12.2, 8.32], [-3.05, 9.16, 8.33], [-6.85, 3.8, 10.18], [-5.36, 8.41, 10.17], [-9.9, 5.36, 10.28], [-2.3, 6.85, 10.28], [-3.05, 9.15, 12.15], [-6.1, 6.1, 12.15], [-3.79, 6.85, 14.06], [-8.41, 5.36, 14.06], [-0.74, 8.41, 14.06], [-5.36, 9.9, 14.06], [-6.1, 6.1, 15.96], [-3.05, 9.15, 15.96], [-6.85, 3.79, 17.87], [-5.36, 8.41, 17.87], [-9.9, 5.36, 17.87], [-2.31, 6.85, 17.87], [-3.05, 9.15, 19.78], [-6.1, 6.1, 19.78], [-3.79, 6.81, 21.55], [-8.39, 5.38, 21.77], [-0.68, 8.38, 21.61], [-5.37, 9.91, 21.72], [-5.97, 6.04, 23.59], [-2.93, 8.94, 23.51], [-5.73, 9.6, 25.17], [-3.19, 6.25, 24.93], [-9.89, 6.85, 6.7], [3.79, 5.36, 6.7], [0.0, 6.1, 8.32], [-9.15, 9.16, 8.33], [-6.85, 9.9, 10.18], [0.74, 2.31, 10.17], [2.3, 5.36, 10.28], [-8.41, 6.85, 10.28], [3.05, 3.05, 12.15], [0.0, 0.0, 12.15], [-9.9, 6.85, 14.06], [3.79, 5.36, 14.06], [-6.85, 8.41, 14.06], [0.74, 3.79, 14.06], [0.0, 0.0, 15.96], [3.05, 3.05, 15.96], [-6.85, 9.9, 17.87], [0.74, 2.31, 17.87], [2.31, 5.36, 17.87], [-8.41, 6.85, 17.87], [3.05, 3.05, 19.78], [0.0, 0.0, 19.78], [-9.89, 6.88, 21.8], [3.78, 5.37, 21.64], [-6.87, 8.42, 21.8], [0.73, 3.83, 21.64], [-0.15, 0.15, 23.64], [2.92, 3.24, 23.68], [0.02, 3.06, 24.91], [-4.11, 10.97, 25.1], [2.32, 6.85, 6.7], [-2.32, 5.36, 6.7], [-6.1, 6.1, 8.32], [-3.05, 3.05, 8.33], [-0.74, 3.8, 10.18], [0.74, 8.41, 10.17], [-3.8, 5.36, 10.28], [3.8, 6.85, 10.28], [-3.05, 3.05, 12.15], [0.0, 6.1, 12.15], [2.31, 6.85, 14.06], [-2.31, 5.36, 14.06], [-0.74, 2.31, 14.06], [-5.36, 3.79, 14.06], [0.0, 6.1, 15.96], [-3.05, 3.05, 15.96], [-0.74, 3.79, 17.87], [0.74, 8.41, 17.87], [-3.79, 5.36, 17.87], [3.79, 6.85, 17.87], [-3.05, 3.05, 19.78], [0.0, 6.1, 19.78], [2.29, 6.87, 21.69], [-2.27, 5.34, 21.67], [-0.77, 2.34, 21.63], [-5.32, 3.8, 21.64], [0.02, 6.11, 23.82], [-3.04, 3.06, 23.82], [-6.26, 3.2, 24.89], [3.06, 6.14, 24.89], [1.01, 8.14, 36.49], [0.7, 5.4, 36.3], [3.34, 5.82, 36.2], [-1.05, 7.15, 35.01], [0.7, 5.4, 33.65], [3.47, 5.69, 33.44], [0.12, 9.04, 33.29], [1.83, 7.33, 32.01], [3.55, 5.61, 30.71], [0.19, 8.94, 30.54], [-0.1, 6.2, 30.37], [1.64, 4.47, 29.1], [0.31, 8.87, 27.78], [0.02, 6.11, 27.65], [2.71, 6.45, 27.5], [-1.6, 7.74, 26.25], [-2.04, 5.09, 36.49], [-2.35, 2.35, 36.3], [0.29, 2.76, 36.2], [-4.1, 4.1, 35.01], [-2.35, 2.35, 33.65], [0.42, 2.64, 33.44], [-2.93, 5.99, 33.29], [-1.22, 4.28, 32.01], [0.5, 2.57, 30.72], [-2.85, 5.9, 30.54], [-3.16, 3.16, 30.37], [-1.42, 1.45, 29.12], [-2.76, 5.81, 27.77], [-3.04, 3.05, 27.63], [-0.37, 3.45, 27.52], [-4.68, 4.67, 26.24], [-5.09, 11.2, 36.49], [-5.4, 8.45, 36.3], [-2.76, 8.87, 36.2], [-7.15, 10.21, 35.01], [-5.4, 8.46, 33.65], [-2.63, 8.74, 33.44], [-5.98, 12.09, 33.29], [-4.27, 10.38, 32.01], [-2.56, 8.65, 30.71], [-5.91, 12.02, 30.59], [-6.23, 9.28, 30.29], [-4.51, 7.52, 29.07], [-5.79, 11.98, 27.88], [-6.03, 9.22, 27.58], [-3.25, 9.43, 27.49], [4.44, 4.8, 26.32], [-8.14, 8.14, 36.49], [-8.45, 5.4, 36.3], [-5.82, 5.82, 36.2], [-10.21, 7.15, 35.01], [-8.45, 5.4, 33.65], [-5.68, 5.69, 33.44], [-9.04, 9.04, 33.29], [-7.32, 7.33, 32.01], [-5.6, 5.61, 30.7], [-8.95, 8.96, 30.55], [-9.27, 6.24, 30.33], [-7.53, 4.52, 29.11], [-8.81, 8.9, 27.81], [-9.17, 6.2, 27.65], [-6.41, 6.39, 27.41], [1.38, 1.78, 26.4]], "largest_force_eV_per_A": 0.042}, "notes_on_the_results": {"warnings": ["The slab of SrS₂ carries a field, by which its levels are put 0.20 eV higher at the interface than in its middle. The values are less sure for that.", "SrS₂'s bare levels, and so the dipole, are those of its partly filled plane, and may be far from a real surface's. So may the line-up, where the crystals hardly bond.", "The joined cell has rearranged, moving an atom of S in SrS₂ by 3.3 Å, and another search could end elsewhere.", "The crystals have begun to react or mix, and the values include that. These atoms have lost at least half of their shortest bonds to their own crystal, and are bonded to the other: 4 S of SrS₂ (from S to Pt)."]}, "run_times": ["structure search with the learned potential PET-MAD and D3 (154 atoms): 223 s on 16 vCPUs (AMD EPYC).", "r²SCAN+rVV10 potentials and edges of a bulk crystal in our DFT code (6 atoms): 5 s on 16 vCPUs (AMD EPYC).", "HSE06 band edges of a bulk crystal in our DFT code (6 atoms): 10 s on 16 vCPUs (AMD EPYC).", "r²SCAN+rVV10 relaxation of a slab in our DFT code, 5 runs (64 to 154 atoms): 65 to 1,364 s each on 16 vCPUs (Intel Xeon).", "r²SCAN+rVV10 single point of a slab in our DFT code, 2 runs (154 atoms): 328 to 578 s each on 60 vCPUs (AMD EPYC, Intel Xeon).", "r²SCAN+rVV10 single point of a slab in our DFT code, 3 runs (64 to 90 atoms): 144 to 269 s each on 16 vCPUs (Intel Xeon)."]}